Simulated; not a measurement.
{"material": "I4₁/amd YSi₂(103) on C2/c Y₂SiO₅(11-1)", "family": "metals on semiconductors and insulators", "design": {"substrate": "Y2SiO5", "film": "YSi2", "fit": 1}, "method": "One abrupt interface between two stoichiometric slabs in vacuum, at 0 K, with the film strained to the substrate. Indices are on the axes of each space group's standard setting. Each crystal was relaxed beforehand in r²SCAN+rVV10 in VASP. The learned potential PET-MAD ranked its faces and endings, and with D3 chose the arrangement, and but for magnetic metals and some other magnets set the film's thinning and inner displacements and each slab's far face, which DFT holds as they are. r²SCAN+rVV10 in our DFT code (PAW, 480 eV, dipole correction) relaxed up to 6 Å on each side of the interface, and the same atoms of each slab alone, for up to three pairs of endings. The values are those of the pair with the highest work of separation less the cost of its two cuts, which is the potential's less what the bare slabs gain in DFT. Band edges are those of the unstrained bulk crystals in HSE06, plus any spin–orbit shift from r²SCAN in VASP, lined up by the atoms' potentials in each slab's middle, and followed to the interface along any field there.", "check_against_measurements": {"summary": "The barriers were compared with published measurements on 249 pairs, whatever face was measured and with a pair's two barriers related by its measured gap, and were 0.45 eV off for electrons and 0.53 for holes (root mean square), with the largest misses on wide gaps. Their differences between two substrates under one metal beat predicting none, though for electrons only narrowly without the gaps of over 5 eV, but those between two metals on one substrate didn't: they were 0.44 eV off against 0.38, though 70% of those measured at 0.2 eV or more had the right sign. The works were compared with those of 62 pairs, mostly from liquid drops on ceramics or glass and then raised by 28% (the median by which the solid metals' calculated surface energies exceed their liquids' measured surface tensions), and were 0.76 J/m² too high on average, most of all on nitrides, SiC and diamond, and their differences were worse than predicting none (1.04 against 0.54 J/m²). The dipole is unchecked. Where two metals' barriers were calculated to differ by 0.65 eV or more, the measured difference was typically a third of that, so a ranking of metals is the calculation's, and may not hold in real contacts. The 25 electron barriers that were calculated at 0.6 eV or less, with 1.5 eV or more for holes, were 0.5 eV too low on average. About a fifth of the library was added after this comparison: most of its magnets, ordered alloys and semimetals, every crystal of over 24 atoms, and those with Pr, Nd or a noble gas. Eleven electron barriers with those metals, seven of them Cr's, were then 0.77 eV off, or 0.43 without Cr on BN, which was 2.2 eV too low. Three more were stopped unfinished.", "properties": {"electron barrier": {"bar": "missed, with an error in a change of substrate of 0.63 eV, against a bar of 0.40 and 1.31 for predicting no change", "least_change_taken_as_resolved": "0.65 eV"}, "hole barrier": {"bar": "missed, with an error in a change of substrate of 0.80 eV, against a bar of 0.40 and 1.71 for predicting no change", "least_change_taken_as_resolved": "0.8 eV"}}, "failed": {"a barrier's change between two metals on one substrate": "an error of 0.44 eV, against a bar of 0.40 and 0.38 for predicting no change", "work of separation": "an error in a change of 1.04 J/m², against a bar of 0.45 and 0.54 for predicting no change"}}, "known_limit": "Against measurements of liquid metals on crystals with a gap, this method's works of separation did worse than predicting no change. They are those of ideal, clean faces, and can be many times the measured ones, above all on diamond, SiC and nitrides. Our DFT code often warns that a k-mesh, which is shifted off Γ, lacks the crystal's symmetry. For 107 bulk crystals with that warning, the HSE06 gaps were within 0.1 eV of VASP's. Its effect on the slabs is untested.", "warnings": ["Only those faces of Y₂SiO₅ that have small cells were tried, so it may have one of lower energy.", "Nothing tests how far the two crystals would react in time, or whether this interface could be grown. Other faces, endings or oxygen contents can give very different values."], "caution": "Some of these results are doubtful; see the notes after them.", "substrate": {"formula": "Y2SiO5", "space_group": "C2/c", "lattice_lengths_A": [14.412, 6.704, 10.377], "face": "(11-1)", "cells_in_the_ending": 1, "outer_planes_before_relaxing": "YO₂, YSiO₃ at 0.9 Å, Y₂O at 1.6 Å, O₂ at 2.1 Å (the cut goes through a plane of YO₃, and leaves it partly filled, with YO₂)", "on_the_relaxed_bare_face": "each element's outermost atom lies at a depth of 0.0 Å for O, 0.3 Å for Y and 1.0 Å for Si", "hse06_gap_eV": 6.56, "r2scan_rvv10_gap_without_spin_orbit_coupling_eV": 5.42, "spin_orbit_coupling_included": true, "bare_ionisation_energy_eV": 6.91, "bare_electron_affinity_eV": 0.35}, "film": {"formula": "YSi2", "space_group": "I4_1/amd", "lattice_lengths_A": [3.953, 3.953, 14.593], "face": "(103)", "cells_in_the_ending": 1, "outer_planes_before_relaxing": "Si, YSi at 0.8 Å, YSi at 1.6 Å, Si at 2.3 Å", "on_the_relaxed_bare_face": "each element's outermost atom lies at a depth of 0.0 Å for Si and 0.8 Å for Y", "note": "The lattice lengths are the unstrained crystal's, and the bare levels the strained film's.", "bare_work_function_eV": 4.34}, "fit": "4 cells of YSi₂(103) on 2 of Y₂SiO₅(11-1), with [010] along [1-10], in 151.7 Å² and 352 atoms; the film is strained by +1.8% and +0.3% in the plane and −0.8% along its normal", "values": {"electron_barrier_eV": 2.22, "hole_barrier_eV": 4.34, "work_of_separation_J_per_m2": 1.16, "shortest_distance_across_A": 2.24, "interface_dipole_eV": 1.77}, "standard_errors": {}, "definitions": {"electron_barrier_eV": "The substrate's conduction edge less the Fermi level.", "hole_barrier_eV": "The Fermi level less the substrate's valence edge.", "work_of_separation_J_per_m2": "The energy to part the interface into two relaxed slabs, with the film still strained.", "shortest_distance_across_A": "The shortest distance between an atom of the substrate and one of the film.", "interface_dipole_eV": "How far joining raises the film's levels against the substrate's, from where a common vacuum level puts them."}, "search": ["the learned potential PET-MAD, with D3's dispersion, relaxed 32 placings, and has a work of separation of 1.25 J/m² for this one", "Y₂SiO₅ ends, before relaxing and in one cell of its face, in YO₂, YSiO₃ at 0.9 Å, Y₂O at 1.6 Å, O₂ at 2.1 Å (the cut goes through a plane of YO₃, and leaves it partly filled, with YO₂)", "YSi₂ ends, before relaxing and in one cell of its face, in Si, YSi at 0.8 Å, YSi at 1.6 Å, Si at 2.3 Å"], "other_endings": [], "bonding": "shortest distance across 2.24 Å (Y–O, the film's atom first); contacts within 1.17 times their covalent radii and 0.7 Å of both atoms' shortest: Y–O 5.9 per nm² at 2.24–2.64 Å, Si–Y 5.3 per nm² at 2.79–3.22 Å, Y–Si 0.7 per nm² at 3.11 Å", "structure": {"cell_A": [[7.948, 0.0, 0.0], [-0.209, 19.09, 0.0], [0.0, 0.0, 48.0]], "symbols": "O O Y O O Y O Si O Y Y O O O Si O O Si O O O Y Y O Si O Y O O Y O O O O Y O O Y O Si O Y Y O O O Si O O Si O O O Y Y O Si O Y O O Y O O O O Y O O Y O Si O Y Y O O O Si O O Si O O O Y Y O Si O Y O O Y O O O O Y O O Y O Si O Y Y O O O Si O O Si O O O Y Y O Si O Y O O Y O O O O Y O O Y O Si O Y Y O O O Si O O Si O O O Y Y O Si O Y O O Y O O O O Y O O Y O Si O Y Y O O O Si O O Si O O O Y Y O Si O Y O O Y O O O O Y O O Y O Si O Y Y O O O Si O O Si O O O Y Y O Si O Y O O Y O O O O Y O O Y O Si O Y Y O O O Si O O Si O O O Y Y O Si O Y O O Y O O Si Si Y Y Si Si Si Si Y Y Si Si Si Si Y Y Si Si Si Si Y Y Si Si Si Si Y Y Si Si Si Si Y Y Si Si Si Si Y Y Si Si Si Si Y Y Si Si Si Si Y Y Si Si Si Si Y Y Si Si Si Si Y Y Si Si Si Si Y Y Si Si Si Si Y Y Si Si Si Si Y Y Si Si Si Si Y Y Si Si Si Si Y Y Si Si", "substrate_atoms": 256, "positions_from_the_learned_potential_A": [[3.55, 8.67, 6.79], [0.92, 3.66, 6.96], [4.08, 6.62, 7.11], [0.16, 1.09, 7.89], [2.62, 1.52, 7.56], [1.41, 8.83, 7.65], [5.45, 4.92, 7.58], [1.23, 2.33, 7.81], [2.19, 6.56, 7.99], [4.39, 0.55, 8.37], [0.46, 5.21, 8.42], [7.53, 7.51, 8.42], [4.87, 7.45, 8.94], [5.33, 2.5, 8.93], [5.3, 4.13, 8.98], [1.17, 2.96, 9.35], [2.55, 8.98, 9.49], [6.35, 7.93, 9.47], [6.09, 9.52, 9.7], [6.7, 4.43, 9.84], [4.0, 4.66, 9.83], [3.17, 6.75, 10.34], [7.22, 1.97, 10.25], [1.36, 5.56, 10.51], [2.29, 0.06, 10.97], [6.56, 7.28, 10.95], [2.39, 3.55, 11.09], [0.72, 0.31, 11.14], [3.17, 1.41, 11.14], [7.48, 5.4, 11.76], [2.82, 8.43, 11.9], [0.4, 3.33, 12.02], [6.28, 1.48, 12.26], [3.73, 5.92, 12.42], [7.01, 8.9, 12.5], [3.51, 3.38, 13.1], [5.94, 4.47, 13.11], [4.28, 1.24, 13.13], [0.18, 7.06, 13.21], [4.36, 4.74, 13.35], [5.17, 8.8, 13.71], [7.34, 2.8, 13.9], [3.34, 7.6, 13.96], [2.6, 0.2, 14.26], [7.85, 0.33, 14.43], [0.32, 4.82, 14.61], [0.21, 6.44, 14.72], [4.05, 5.29, 14.86], [5.45, 1.88, 14.98], [1.34, 0.72, 15.12], [1.23, 2.35, 15.23], [1.64, 6.84, 15.42], [6.89, 6.97, 15.58], [6.05, 9.11, 15.89], [2.15, 4.36, 15.94], [4.22, 7.9, 16.13], [5.13, 2.43, 16.5], [1.37, 0.11, 16.63], [5.22, 5.93, 16.71], [3.56, 2.69, 16.74], [5.99, 3.79, 16.74], [2.38, 7.8, 17.34], [5.77, 1.24, 17.42], [3.21, 5.69, 17.59], [1.16, 3.86, 17.85], [6.56, 8.31, 18.01], [2.0, 1.74, 18.09], [6.33, 5.76, 18.69], [0.82, 6.86, 18.7], [7.1, 3.62, 18.72], [3.01, 9.44, 18.8], [7.19, 7.12, 18.94], [0.16, 1.64, 19.3], [2.22, 5.19, 19.49], [6.28, 0.44, 19.55], [5.43, 2.58, 19.86], [2.73, 2.71, 20.02], [3.15, 7.2, 20.2], [3.04, 8.83, 20.31], [6.87, 7.67, 20.45], [0.33, 4.26, 20.57], [4.17, 3.11, 20.71], [4.06, 4.73, 20.82], [4.47, 9.22, 21.01], [1.77, 9.35, 21.17], [1.03, 1.95, 21.48], [4.98, 6.75, 21.53], [7.15, 0.74, 21.72], [0.01, 4.81, 22.09], [4.19, 2.49, 22.22], [0.1, 8.31, 22.3], [6.39, 5.07, 22.33], [0.87, 6.17, 22.33], [5.31, 0.65, 22.94], [0.65, 3.63, 23.01], [6.04, 8.07, 23.18], [4.07, 6.2, 23.49], [1.53, 1.08, 23.64], [4.95, 4.09, 23.72], [1.26, 8.06, 24.29], [3.62, 9.3, 24.36], [2.02, 5.92, 24.25], [5.99, 2.2, 24.46], [2.03, 9.46, 24.56], [3.08, 3.93, 24.87], [5.01, 7.61, 25.14], [1.23, 2.78, 25.09], [0.41, 4.93, 25.5], [5.73, 4.87, 25.81], [6.09, 19.08, 25.89], [6.12, 1.6, 25.97], [1.88, 0.38, 26.09], [3.19, 6.42, 26.09], [7.15, 5.46, 26.43], [6.85, 7.07, 26.4], [7.56, 2.06, 26.6], [4.93, 2.16, 26.92], [3.89, 4.3, 26.99], [7.74, 9.0, 27.19], [2.23, 2.94, 27.27], [2.87, 7.16, 27.53], [7.47, 4.95, 27.97], [3.33, 0.89, 27.79], [1.25, 7.31, 27.76], [3.65, 8.56, 27.38], [0.47, 2.82, 28.41], [3.54, 6.0, 28.5], [1.42, 0.83, 28.9], [3.44, 18.22, 6.79], [0.82, 13.21, 6.96], [3.98, 16.17, 7.11], [0.05, 10.64, 7.89], [2.51, 11.06, 7.56], [1.3, 18.37, 7.65], [5.35, 14.47, 7.58], [1.13, 11.87, 7.81], [2.09, 16.1, 7.99], [4.29, 10.09, 8.37], [0.36, 14.76, 8.42], [7.43, 17.05, 8.42], [4.77, 16.99, 8.94], [5.22, 12.05, 8.93], [5.2, 13.68, 8.98], [1.07, 12.5, 9.35], [2.44, 18.53, 9.49], [6.25, 17.47, 9.47], [5.99, 19.07, 9.7], [6.6, 13.97, 9.84], [3.89, 14.2, 9.83], [3.07, 16.29, 10.34], [7.12, 11.52, 10.25], [1.25, 15.1, 10.51], [2.18, 9.6, 10.97], [6.45, 16.83, 10.95], [2.28, 13.1, 11.09], [0.61, 9.86, 11.14], [3.07, 10.95, 11.14], [7.38, 14.94, 11.76], [2.72, 17.97, 11.9], [0.3, 12.87, 12.02], [6.18, 11.02, 12.26], [3.62, 15.47, 12.42], [6.91, 18.45, 12.5], [3.4, 12.92, 13.1], [5.83, 14.02, 13.11], [4.17, 10.78, 13.13], [0.08, 16.6, 13.21], [4.26, 14.28, 13.35], [5.07, 18.35, 13.71], [7.24, 12.35, 13.9], [3.24, 17.14, 13.96], [2.5, 9.74, 14.26], [7.75, 9.87, 14.43], [0.22, 14.36, 14.61], [0.1, 15.99, 14.72], [3.94, 14.83, 14.86], [5.34, 11.42, 14.98], [1.24, 10.27, 15.12], [1.12, 11.89, 15.23], [1.54, 16.38, 15.42], [6.79, 16.51, 15.58], [5.94, 18.65, 15.89], [2.05, 13.9, 15.94], [4.11, 17.45, 16.13], [5.03, 11.97, 16.5], [1.26, 9.65, 16.63], [5.11, 15.47, 16.71], [3.45, 12.23, 16.74], [5.89, 13.33, 16.74], [2.28, 17.35, 17.34], [5.66, 10.79, 17.42], [3.11, 15.23, 17.59], [1.06, 13.41, 17.85], [6.45, 17.85, 18.01], [1.89, 11.29, 18.09], [6.23, 15.31, 18.69], [0.71, 16.4, 18.7], [7.0, 13.17, 18.72], [2.91, 18.99, 18.8], [7.09, 16.67, 18.94], [0.05, 11.19, 19.3], [2.12, 14.73, 19.49], [6.17, 9.98, 19.55], [5.33, 12.13, 19.86], [2.63, 12.26, 20.02], [3.04, 16.75, 20.2], [2.93, 18.37, 20.31], [6.77, 17.22, 20.45], [0.22, 13.81, 20.57], [4.06, 12.65, 20.71], [3.95, 14.28, 20.82], [4.37, 18.77, 21.01], [1.67, 18.9, 21.17], [0.93, 11.49, 21.48], [4.88, 16.29, 21.53], [7.05, 10.29, 21.72], [-0.09, 14.36, 22.09], [4.09, 12.04, 22.22], [-0.01, 17.86, 22.3], [6.28, 14.62, 22.33], [0.77, 15.72, 22.33], [5.21, 10.19, 22.94], [0.54, 13.17, 23.01], [5.94, 17.62, 23.18], [3.86, 15.78, 23.46], [1.36, 10.61, 23.61], [4.72, 13.68, 23.61], [1.18, 17.61, 24.29], [3.58, 18.82, 24.34], [1.85, 15.45, 24.27], [5.63, 11.8, 24.49], [1.99, 18.99, 24.55], [2.87, 13.45, 24.82], [4.94, 17.13, 25.13], [0.99, 12.28, 25.11], [0.22, 14.4, 25.61], [5.46, 14.65, 25.59], [6.03, 9.6, 25.87], [5.78, 11.21, 25.99], [1.57, 10.01, 26.06], [2.95, 15.88, 26.15], [6.87, 15.02, 26.34], [6.9, 16.63, 26.32], [7.19, 11.79, 26.56], [4.56, 11.65, 26.98], [3.67, 13.76, 26.85], [-0.04, 18.39, 27.18], [1.91, 12.57, 27.26], [3.0, 16.64, 27.6], [6.69, 14.51, 27.9], [2.78, 10.52, 27.94], [1.53, 16.88, 28.25], [3.89, 17.93, 27.24], [0.07, 12.7, 28.4], [3.73, 15.43, 28.51], [0.53, 10.54, 28.69], [2.12, 0.12, 41.21], [1.97, 15.04, 40.63], [4.09, 2.19, 40.37], [3.92, 17.32, 39.77], [3.96, 14.04, 39.84], [2.12, 0.46, 38.95], [2.1, 2.76, 38.22], [1.94, 17.77, 37.44], [1.98, 14.57, 37.46], [4.11, 0.91, 36.67], [3.93, 16.78, 36.72], [2.1, 3.17, 35.95], [3.96, 14.96, 35.23], [1.98, 1.39, 34.36], [1.9, 17.2, 34.47], [4.04, 3.61, 33.69], [4.04, 0.42, 33.81], [4.03, 15.43, 32.92], [3.8, 17.74, 32.33], [1.92, 4.29, 31.2], [1.96, 0.74, 31.08], [2.08, 15.94, 30.45], [3.94, 3.12, 30.58], [4.09, 18.14, 30.1], [0.03, 9.66, 41.21], [0.09, 5.5, 40.63], [2.0, 11.74, 40.37], [2.04, 7.78, 39.77], [2.08, 4.49, 39.84], [0.03, 10.01, 38.95], [0.01, 12.31, 38.22], [0.06, 8.22, 37.44], [0.09, 5.03, 37.46], [2.02, 10.45, 36.67], [2.05, 7.24, 36.72], [0.01, 12.72, 35.95], [2.07, 5.42, 35.23], [0.05, 10.97, 34.37], [0.08, 7.66, 34.5], [2.01, 13.2, 33.69], [2.07, 9.96, 33.77], [2.05, 5.87, 32.95], [2.01, 8.15, 32.33], [0.05, 13.72, 31.29], [0.18, 10.2, 30.89], [0.21, 6.36, 29.61], [2.12, 12.6, 30.69], [2.29, 8.51, 30.16], [6.1, 0.12, 41.21], [5.95, 15.04, 40.63], [0.12, 2.19, 40.37], [-0.05, 17.32, 39.77], [-0.01, 14.04, 39.84], [6.1, 0.46, 38.95], [6.08, 2.76, 38.22], [5.92, 17.77, 37.44], [5.95, 14.57, 37.46], [0.13, 0.91, 36.67], [-0.04, 16.78, 36.72], [6.08, 3.17, 35.95], [-0.02, 14.96, 35.23], [6.13, 1.33, 34.47], [5.94, 17.2, 34.44], [0.09, 3.69, 33.84], [0.1, 0.16, 33.52], [-0.03, 15.53, 32.81], [7.69, 17.67, 31.63], [6.0, 4.24, 31.21], [5.85, 1.07, 31.61], [5.72, 15.4, 29.7], [-0.01, 2.97, 31.14], [6.42, 18.22, 29.69], [4.01, 9.66, 41.21], [4.06, 5.5, 40.63], [5.98, 11.74, 40.37], [6.02, 7.78, 39.77], [6.05, 4.49, 39.84], [4.0, 10.01, 38.95], [3.99, 12.31, 38.22], [4.03, 8.22, 37.44], [4.07, 5.03, 37.46], [5.99, 10.45, 36.67], [6.02, 7.24, 36.72], [3.99, 12.72, 35.95], [6.05, 5.42, 35.23], [4.09, 10.92, 34.44], [4.09, 7.66, 34.47], [6.01, 13.21, 33.7], [6.07, 9.82, 33.69], [6.07, 5.86, 32.94], [6.24, 8.08, 32.09], [4.07, 13.68, 31.39], [4.12, 10.29, 31.54], [4.06, 6.38, 30.64], [6.03, 12.5, 30.73], [6.01, 8.42, 29.82]], "relaxed_positions_A": [[3.55, 8.67, 6.79], [0.92, 3.66, 6.96], [4.08, 6.62, 7.11], [0.16, 1.09, 7.89], [2.62, 1.52, 7.56], [1.41, 8.83, 7.65], [5.45, 4.92, 7.58], [1.23, 2.33, 7.81], [2.19, 6.56, 7.99], [4.39, 0.55, 8.37], [0.46, 5.21, 8.42], [7.53, 7.51, 8.42], [4.87, 7.45, 8.94], [5.33, 2.5, 8.93], [5.3, 4.13, 8.98], [1.17, 2.96, 9.35], [2.55, 8.98, 9.49], [6.35, 7.93, 9.47], [6.09, 9.52, 9.7], [6.7, 4.43, 9.84], [4.0, 4.66, 9.83], [3.17, 6.75, 10.34], [7.22, 1.97, 10.25], [1.36, 5.56, 10.51], [2.29, 0.06, 10.97], [6.56, 7.28, 10.95], [2.39, 3.55, 11.09], [0.72, 0.31, 11.14], [3.17, 1.41, 11.14], [7.48, 5.4, 11.76], [2.82, 8.43, 11.9], [0.4, 3.33, 12.02], [6.28, 1.48, 12.26], [3.73, 5.92, 12.42], [7.01, 8.9, 12.5], [3.51, 3.38, 13.1], [5.94, 4.47, 13.11], [4.28, 1.24, 13.13], [0.18, 7.06, 13.21], [4.36, 4.74, 13.35], [5.17, 8.8, 13.71], [7.34, 2.8, 13.9], [3.34, 7.6, 13.96], [2.6, 0.2, 14.26], [7.85, 0.33, 14.43], [0.32, 4.82, 14.61], [0.21, 6.44, 14.72], [4.05, 5.29, 14.86], [5.45, 1.88, 14.98], [1.34, 0.72, 15.12], [1.23, 2.35, 15.23], [1.64, 6.84, 15.42], [6.89, 6.97, 15.58], [6.05, 9.11, 15.89], [2.15, 4.36, 15.94], [4.22, 7.9, 16.13], [5.13, 2.43, 16.5], [1.37, 0.11, 16.63], [5.22, 5.93, 16.71], [3.56, 2.69, 16.74], [5.99, 3.79, 16.74], [2.38, 7.8, 17.34], [5.77, 1.24, 17.42], [3.21, 5.69, 17.59], [1.16, 3.86, 17.85], [6.56, 8.31, 18.01], [2.0, 1.74, 18.09], [6.33, 5.76, 18.69], [0.82, 6.86, 18.7], [7.1, 3.62, 18.72], [3.01, 9.44, 18.8], [7.19, 7.12, 18.94], [0.16, 1.64, 19.3], [2.22, 5.19, 19.49], [6.28, 0.44, 19.55], [5.43, 2.58, 19.86], [2.73, 2.71, 20.02], [3.15, 7.2, 20.2], [3.04, 8.83, 20.31], [6.87, 7.67, 20.45], [0.33, 4.26, 20.57], [4.17, 3.11, 20.71], [4.06, 4.73, 20.82], [4.47, 9.22, 21.01], [1.77, 9.35, 21.17], [1.03, 1.95, 21.48], [4.98, 6.75, 21.53], [7.15, 0.74, 21.72], [0.01, 4.81, 22.09], [4.19, 2.49, 22.22], [0.1, 8.31, 22.3], [6.39, 5.07, 22.33], [0.87, 6.17, 22.33], [5.31, 0.65, 22.94], [0.65, 3.63, 23.01], [6.04, 8.07, 23.18], [4.07, 6.21, 23.47], [1.52, 1.08, 23.61], [4.95, 4.11, 23.75], [1.26, 8.06, 24.27], [3.62, 9.31, 24.32], [2.02, 5.92, 24.26], [6.0, 2.21, 24.43], [2.03, 9.46, 24.54], [3.07, 3.94, 24.86], [4.99, 7.62, 25.16], [1.22, 2.79, 25.11], [0.4, 4.94, 25.49], [5.72, 4.89, 25.81], [6.08, 19.09, 25.83], [6.11, 1.6, 25.94], [1.89, 0.42, 26.07], [3.18, 6.41, 26.08], [7.14, 5.48, 26.43], [6.84, 7.08, 26.38], [7.54, 2.06, 26.59], [4.89, 2.16, 26.86], [3.88, 4.31, 27.02], [7.73, 9.02, 27.18], [2.2, 2.98, 27.26], [2.86, 7.18, 27.51], [7.47, 4.97, 27.97], [3.32, 0.9, 27.8], [1.25, 7.34, 27.74], [3.66, 8.57, 27.3], [0.44, 2.81, 28.41], [3.53, 6.04, 28.49], [1.45, 0.88, 28.94], [3.44, 18.22, 6.79], [0.82, 13.21, 6.96], [3.98, 16.17, 7.11], [0.05, 10.64, 7.89], [2.51, 11.06, 7.56], [1.3, 18.37, 7.65], [5.35, 14.47, 7.58], [1.13, 11.87, 7.81], [2.09, 16.1, 7.99], [4.29, 10.09, 8.37], [0.36, 14.76, 8.42], [7.43, 17.05, 8.42], [4.77, 16.99, 8.94], [5.22, 12.05, 8.93], [5.2, 13.68, 8.98], [1.07, 12.5, 9.35], [2.44, 18.53, 9.49], [6.25, 17.47, 9.47], [5.99, 19.07, 9.7], [6.6, 13.97, 9.84], [3.89, 14.2, 9.83], [3.07, 16.29, 10.34], [7.12, 11.52, 10.25], [1.25, 15.1, 10.51], [2.18, 9.6, 10.97], [6.45, 16.83, 10.95], [2.28, 13.1, 11.09], [0.61, 9.86, 11.14], [3.07, 10.95, 11.14], [7.38, 14.94, 11.76], [2.72, 17.97, 11.9], [0.3, 12.87, 12.02], [6.18, 11.02, 12.26], [3.62, 15.47, 12.42], [6.91, 18.45, 12.5], [3.4, 12.92, 13.1], [5.83, 14.02, 13.11], [4.17, 10.78, 13.13], [0.08, 16.6, 13.21], [4.26, 14.28, 13.35], [5.07, 18.35, 13.71], [7.24, 12.35, 13.9], [3.24, 17.14, 13.96], [2.5, 9.74, 14.26], [7.75, 9.87, 14.43], [0.22, 14.36, 14.61], [0.1, 15.99, 14.72], [3.94, 14.83, 14.86], [5.34, 11.42, 14.98], [1.24, 10.27, 15.12], [1.12, 11.89, 15.23], [1.54, 16.38, 15.42], [6.79, 16.51, 15.58], [5.94, 18.65, 15.89], [2.05, 13.9, 15.94], [4.11, 17.45, 16.13], [5.03, 11.97, 16.5], [1.26, 9.65, 16.63], [5.11, 15.47, 16.71], [3.45, 12.23, 16.74], [5.89, 13.33, 16.74], [2.28, 17.35, 17.34], [5.66, 10.79, 17.42], [3.11, 15.23, 17.59], [1.06, 13.41, 17.85], [6.45, 17.85, 18.01], [1.89, 11.29, 18.09], [6.23, 15.31, 18.69], [0.71, 16.4, 18.7], [7.0, 13.17, 18.72], [2.91, 18.99, 18.8], [7.09, 16.67, 18.94], [0.05, 11.19, 19.3], [2.12, 14.73, 19.49], [6.17, 9.98, 19.55], [5.33, 12.13, 19.86], [2.63, 12.26, 20.02], [3.04, 16.75, 20.2], [2.93, 18.37, 20.31], [6.77, 17.22, 20.45], [0.22, 13.81, 20.57], [4.06, 12.65, 20.71], [3.95, 14.28, 20.82], [4.37, 18.77, 21.01], [1.67, 18.9, 21.17], [0.93, 11.49, 21.48], [4.88, 16.29, 21.53], [7.05, 10.29, 21.72], [-0.09, 14.36, 22.09], [4.09, 12.04, 22.22], [-0.01, 17.86, 22.3], [6.28, 14.62, 22.33], [0.77, 15.72, 22.33], [5.21, 10.19, 22.94], [0.54, 13.17, 23.01], [5.94, 17.62, 23.18], [3.86, 15.78, 23.43], [1.36, 10.61, 23.59], [4.72, 13.68, 23.64], [1.16, 17.62, 24.29], [3.57, 18.81, 24.3], [1.85, 15.45, 24.29], [5.67, 11.81, 24.46], [1.98, 19.0, 24.53], [2.87, 13.46, 24.82], [4.93, 17.14, 25.14], [0.99, 12.28, 25.12], [0.22, 14.4, 25.62], [5.46, 14.64, 25.58], [6.03, 9.6, 25.83], [5.79, 11.21, 25.97], [1.58, 10.03, 26.04], [2.96, 15.89, 26.14], [6.87, 15.02, 26.34], [6.89, 16.64, 26.29], [7.2, 11.76, 26.57], [4.55, 11.65, 26.92], [3.69, 13.77, 26.88], [-0.03, 18.39, 27.15], [1.93, 12.57, 27.24], [3.0, 16.66, 27.58], [6.68, 14.51, 27.89], [2.79, 10.52, 27.92], [1.53, 16.92, 28.21], [3.88, 17.96, 27.18], [0.09, 12.71, 28.39], [3.74, 15.47, 28.49], [0.55, 10.55, 28.7], [2.16, 0.21, 41.23], [2.01, 15.14, 40.65], [4.13, 2.29, 40.38], [3.96, 17.42, 39.79], [4.0, 14.14, 39.86], [2.16, 0.56, 38.97], [2.14, 2.86, 38.23], [1.98, 17.87, 37.45], [2.01, 14.67, 37.48], [4.14, 1.0, 36.69], [3.97, 16.88, 36.73], [2.14, 3.27, 35.96], [3.99, 15.06, 35.24], [2.01, 1.47, 34.39], [1.96, 17.26, 34.49], [4.09, 3.64, 33.71], [4.08, 0.51, 33.79], [4.05, 15.48, 32.91], [3.9, 17.79, 32.34], [2.02, 4.3, 31.18], [2.0, 0.79, 31.12], [2.07, 15.99, 30.47], [4.03, 3.16, 30.47], [4.1, 18.18, 30.12], [0.07, 9.76, 41.23], [0.13, 5.6, 40.65], [2.04, 11.83, 40.38], [2.08, 7.87, 39.79], [2.11, 4.59, 39.86], [0.07, 10.11, 38.97], [0.05, 12.41, 38.23], [0.1, 8.32, 37.45], [0.13, 5.12, 37.48], [2.05, 10.55, 36.69], [2.09, 7.33, 36.73], [0.05, 12.82, 35.96], [2.11, 5.52, 35.24], [0.08, 11.05, 34.41], [0.12, 7.7, 34.5], [2.03, 13.24, 33.71], [2.1, 10.02, 33.73], [2.1, 5.88, 32.94], [2.08, 8.17, 32.35], [0.03, 13.8, 31.35], [0.22, 10.26, 30.93], [0.22, 6.37, 29.63], [2.1, 12.72, 30.64], [2.32, 8.55, 30.17], [6.13, 0.21, 41.23], [5.98, 15.14, 40.65], [0.16, 2.29, 40.38], [-0.01, 17.42, 39.79], [0.02, 14.14, 39.86], [6.13, 0.56, 38.97], [6.11, 2.86, 38.23], [5.95, 17.87, 37.45], [5.99, 14.67, 37.48], [0.17, 1.0, 36.69], [-0.01, 16.88, 36.73], [6.11, 3.27, 35.96], [0.02, 15.06, 35.24], [6.19, 1.41, 34.48], [5.97, 17.25, 34.43], [0.12, 3.73, 33.86], [0.14, 0.22, 33.48], [-0.01, 15.61, 32.84], [7.67, 17.72, 31.57], [6.05, 4.3, 31.17], [5.93, 1.08, 31.63], [5.74, 15.48, 29.71], [0.05, 3.04, 31.16], [6.4, 18.29, 29.62], [4.04, 9.76, 41.23], [4.1, 5.6, 40.65], [6.01, 11.83, 40.38], [6.05, 7.87, 39.79], [6.09, 4.59, 39.86], [4.04, 10.11, 38.97], [4.02, 12.41, 38.23], [4.07, 8.32, 37.45], [4.1, 5.12, 37.48], [6.03, 10.55, 36.69], [6.06, 7.33, 36.73], [4.02, 12.82, 35.96], [6.08, 5.52, 35.24], [4.11, 10.99, 34.48], [4.12, 7.73, 34.51], [6.04, 13.24, 33.71], [6.09, 9.91, 33.66], [6.11, 5.87, 32.94], [6.28, 8.11, 32.12], [4.06, 13.71, 31.41], [4.15, 10.36, 31.57], [4.09, 6.4, 30.63], [6.03, 12.55, 30.68], [6.03, 8.46, 29.86]], "largest_force_eV_per_A": 0.02}, "notes_on_the_results": {"warnings": ["Y₂SiO₅'s bare levels, and so the dipole, are those of its partly filled plane, and may be far from a real surface's. So may the line-up, where the crystals hardly bond.", "The joined cell has rearranged, moving an atom of Si in YSi₂ by 1.6 Å, and another search could end elsewhere."]}, "run_times": ["structure search with the learned potential PET-MAD and D3 (352 atoms): 946 s on 16 vCPUs (Intel Xeon).", "r²SCAN+rVV10 potentials and edges of a bulk crystal in our DFT code (32 atoms): 22 s on 16 vCPUs (Intel Xeon).", "HSE06 band edges of a bulk crystal in our DFT code (32 atoms): 7 s on 60 vCPUs (AMD EPYC).", "r²SCAN+rVV10 relaxation of a slab in our DFT code, 3 runs (96 to 352 atoms): 78 to 2,593 s each on 16 vCPUs (AMD EPYC).", "r²SCAN+rVV10 single point of a slab in our DFT code (352 atoms): 330 s on 60 vCPUs (AMD EPYC).", "r²SCAN+rVV10 single point of a slab in our DFT code, 2 runs (96 to 256 atoms): 46 to 386 s each on 16 vCPUs (AMD EPYC)."]}